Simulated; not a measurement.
{"material": "I4₁/amd TbVO₄(110) on Pnma Ca₂Si(100)", "family": "junctions of semiconductors and insulators", "design": {"substrate": "Ca2Si", "film": "TbVO4", "fit": 1}, "method": "One abrupt interface between two stoichiometric slabs in vacuum, at 0 K, with the film strained to the substrate. Indices are on the axes of each space group's standard setting. Each crystal was relaxed beforehand in r²SCAN+rVV10 in VASP. The learned potential PET-MAD ranked its faces and endings, and with D3 chose the arrangement, and but for magnetic metals and some other magnets set the film's thinning and inner displacements and each slab's far face, which DFT holds as they are. r²SCAN+rVV10 in our DFT code (PAW, 480 eV, dipole correction) relaxed up to 6 Å on each side of the interface, and the same atoms of each slab alone, for up to three pairs of endings. The values are those of the pair with the highest work of separation less the cost of its two cuts, which is the potential's less what the bare slabs gain in DFT. Band edges are those of the unstrained bulk crystals in HSE06, plus any spin–orbit shift from r²SCAN in VASP, lined up by the atoms' potentials in each slab's middle, and followed to the interface along any field there.", "check_against_measurements": {"summary": "The valence offsets were compared with published measurements on 103 pairs, whatever face was measured, and the conduction offsets on 40, many of them derived from measured gaps. They were 0.91 and 0.93 eV off (root mean square). Half of the valence offsets were within 0.38 eV, but 19 missed by over 1 eV, and the worst by 3.9 eV. Sorted afterwards, those with a face that is said to be made neutral by a partly filled plane, or with a warning of a field, did no better than predicting no change, and those with a gap of over 6 eV were about 1.2 eV off. The work and the dipole are unchecked. About a fifth of the library was added after this comparison: most of its magnets, ordered alloys and semimetals, every crystal of over 24 atoms, and those with Pr, Nd or a noble gas.", "properties": {"valence offset": {"bar": "missed, with a mean error in a change of 0.92 eV, against a bar of 0.35 and 1.76 for predicting no change", "least_change_taken_as_resolved": "0.95 eV"}, "conduction offset": {"bar": "missed, with a mean error in a change of 0.70 eV, against a bar of 0.35 and 1.42 for predicting no change", "least_change_taken_as_resolved": "0.95 eV"}}}, "known_limit": "Where our DFT code holds a lanthanide's 4f shell in the core, it uses pslibrary's PAW files with an added f projector. That projector was set by agreement with VASP, so a repeat in VASP isn't wholly independent.", "warnings": ["The 4f electrons of Tb are held in the core, as for a trivalent atom, by pslibrary's PAW files with an added f projector that was set by agreement with VASP.", "Nothing tests how far the two crystals would react in time, or whether this interface could be grown. Other faces, endings or oxygen contents can give very different values."], "caution": "Some of these results are doubtful; see the notes after them.", "substrate": {"formula": "Ca2Si", "space_group": "Pnma", "lattice_lengths_A": [7.59, 4.809, 8.998], "face": "(100)", "cells_in_the_ending": 1, "outer_planes_before_relaxing": "Ca, Ca at 1.0 Å, Si₂ at 1.8 Å, Ca at 2.5 Å (the cut goes through a plane of Ca₂, and leaves it partly filled, with Ca)", "on_the_relaxed_bare_face": "each element's outermost atom lies at a depth of 0.0 Å for Ca and 1.1 Å for Si", "hse06_gap_eV": 0.68, "r2scan_rvv10_gap_without_spin_orbit_coupling_eV": 0.5, "spin_orbit_coupling_included": false, "bare_ionisation_energy_eV": 2.45, "bare_electron_affinity_eV": 1.78}, "film": {"formula": "TbVO4", "space_group": "I4_1/amd", "lattice_lengths_A": [7.128, 7.128, 6.293], "face": "(110)", "cells_in_the_ending": 1, "outer_planes_before_relaxing": "O₂, TbV at 0.9 Å, O₂ at 1.9 Å, O₂ at 2.5 Å", "on_the_relaxed_bare_face": "each element's outermost atom lies at a depth of 0.0 Å for O, 0.9 Å for V and 1.1 Å for Tb", "note": "The lattice lengths are the unstrained crystal's, and the bare levels the strained film's.", "hse06_gap_eV": 4.46, "r2scan_rvv10_gap_without_spin_orbit_coupling_eV": 3.3, "spin_orbit_coupling_included": true, "bare_ionisation_energy_eV": 8.93, "bare_electron_affinity_eV": 4.47}, "fit": "3 cells of TbVO₄(110) on 2 of Ca₂Si(100), with [1-10] along [010], in 86.5 Å² and 216 atoms; the film is strained by −4.6% and −4.7% in the plane and +5.9% along its normal", "values": {"valence_offset_eV": -4.31, "conduction_offset_eV": -0.53, "work_of_separation_J_per_m2": 0.89, "shortest_distance_across_A": 2.25, "interface_dipole_eV": 2.16, "alignment": "staggered (type II), with the lower conduction edge in TbVO₄ and the higher valence edge in Ca₂Si"}, "standard_errors": {"valence_offset_eV": 0.2, "conduction_offset_eV": 0.2, "interface_dipole_eV": 0.2}, "definitions": {"valence_offset_eV": "The film's valence edge less the substrate's.", "conduction_offset_eV": "The film's conduction edge less the substrate's.", "work_of_separation_J_per_m2": "The energy to part the interface into two relaxed slabs, with the film still strained.", "shortest_distance_across_A": "The shortest distance between an atom of the substrate and one of the film.", "interface_dipole_eV": "How far joining raises the film's levels against the substrate's, from where a common vacuum level puts them.", "standard_errors": "Rough allowances for tied endings, a field in a slab, charge in r²SCAN's bands or a semimetal's gap on the k-mesh. They aren't statistical, and leave out the method's own error."}, "search": ["the learned potential PET-MAD, with D3's dispersion, relaxed 32 placings, and has a work of separation of 1.10 J/m² for this one", "Ca₂Si ends, before relaxing and in one cell of its face, in Ca, Ca at 1.0 Å, Si₂ at 1.8 Å, Ca at 2.5 Å (the cut goes through a plane of Ca₂, and leaves it partly filled, with Ca)", "TbVO₄ ends, before relaxing and in one cell of its face, in O₂, TbV at 0.9 Å, O₂ at 1.9 Å, O₂ at 2.5 Å", "the potential has no spin, and was given Y in place of Tb"], "other_endings": [], "bonding": "shortest distance across 2.25 Å (O–Ca, the film's atom first); contacts within 1.17 times their covalent radii and 0.7 Å of both atoms' shortest: O–Ca 9.2 per nm² at 2.25–2.76 Å, V–Ca 1.2 per nm² at 3.21 Å", "structure": {"cell_A": [[-9.618, 0.0, 0.0], [-4.809, -8.998, 0.0], [0.0, 0.0, 57.6]], "symbols": "Ca Ca Si Si Ca Ca Ca Ca Si Si Ca Ca Ca Ca Si Si Ca Ca Ca Ca Si Si Ca Ca Ca Ca Si Si Ca Ca Ca Ca Si Si Ca Ca Ca Ca Si Si Ca Ca Ca Ca Si Si Ca Ca Ca Ca Si Si Ca Ca Ca Ca Si Si Ca Ca Ca Ca Si Si Ca Ca Ca Ca Si Si Ca Ca O O Tb V O O O O Tb V O O O O Tb V O O O O Tb V O O O O Tb V O O O O Tb V O O O O Tb V O O O O Tb V O O O O Tb V O O O O Tb V O O O O Tb V O O O O Tb V O O O O Tb V O O O O Tb V O O O O Tb V O O O O Tb V O O O O Tb V O O O O Tb V O O O O Tb V O O O O Tb V O O O O Tb V O O O O Tb V O O O O Tb V O O O O Tb V O O", "substrate_atoms": 72, "positions_from_the_learned_potential_A": [[-8.42, -1.7, 6.76], [-8.42, -5.35, 7.24], [-6.01, -3.45, 7.88], [-8.42, -8.05, 8.3], [-6.01, -0.53, 8.93], [-6.01, -6.1, 9.82], [-8.41, -2.88, 10.18], [-8.42, -8.32, 11.26], [-6.01, -0.94, 11.92], [-8.42, -5.44, 11.97], [-6.01, -3.82, 12.67], [-6.01, -7.39, 13.69], [-8.42, -1.61, 13.99], [-8.42, -5.18, 15.01], [-6.01, -3.56, 15.71], [-8.42, -8.06, 15.76], [-6.01, -0.68, 16.46], [-6.01, -6.11, 17.49], [-8.42, -2.89, 17.78], [-8.42, -8.32, 18.81], [-6.01, -0.94, 19.51], [-8.42, -5.44, 19.56], [-6.01, -3.82, 20.26], [-6.01, -7.39, 21.28], [-8.42, -1.61, 21.58], [-8.42, -5.18, 22.6], [-6.01, -3.56, 23.3], [-8.43, -8.08, 23.17], [-6.0, -0.66, 24.0], [-5.94, -5.89, 25.32], [-8.38, -2.88, 25.37], [-8.43, -8.38, 26.21], [-6.04, -0.79, 26.94], [-8.36, -5.53, 27.09], [-6.21, -3.34, 28.46], [-6.17, -7.97, 28.78], [-3.61, -1.7, 6.76], [-3.61, -5.35, 7.24], [-10.82, -3.45, 7.88], [-13.23, -8.05, 8.3], [-1.2, -0.53, 8.93], [-10.82, -6.1, 9.82], [-3.6, -2.88, 10.18], [-13.23, -8.32, 11.26], [-1.2, -0.94, 11.92], [-3.61, -5.44, 11.97], [-10.82, -3.82, 12.67], [-10.82, -7.39, 13.69], [-3.61, -1.61, 13.99], [-3.61, -5.18, 15.01], [-10.82, -3.56, 15.71], [-13.22, -8.06, 15.76], [-1.2, -0.68, 16.46], [-10.82, -6.11, 17.49], [-3.61, -2.89, 17.78], [-13.22, -8.32, 18.81], [-1.2, -0.94, 19.51], [-3.61, -5.44, 19.56], [-10.82, -3.82, 20.26], [-10.82, -7.39, 21.28], [-3.61, -1.61, 21.58], [-3.61, -5.18, 22.6], [-10.82, -3.56, 23.3], [-13.23, -8.06, 23.24], [-1.22, -0.66, 23.93], [-10.86, -5.96, 25.2], [-3.57, -2.88, 25.67], [-13.28, -8.41, 26.32], [-1.22, -1.11, 26.79], [-3.66, -5.4, 27.38], [-10.19, -3.57, 28.32], [-10.98, -6.9, 28.61], [-5.45, -4.63, 50.84], [-2.19, -4.07, 50.83], [-6.23, -2.85, 49.7], [-11.03, -2.85, 49.97], [-7.24, -4.84, 48.98], [-10.02, -3.87, 48.99], [-7.67, -2.41, 48.06], [-9.59, -6.3, 48.06], [-8.63, -4.35, 47.21], [-8.63, -1.35, 47.14], [-9.56, -2.42, 46.22], [-7.71, -6.29, 46.22], [-10.11, -4.8, 45.46], [-7.15, -3.91, 45.46], [-11.03, -2.85, 44.51], [-6.22, -2.85, 44.51], [-11.97, -4.8, 43.56], [-5.28, -3.91, 43.57], [-7.69, -5.4, 42.79], [-9.56, -3.3, 42.79], [-8.63, -1.35, 41.84], [-8.63, -4.35, 41.85], [-9.56, -5.4, 40.9], [-7.7, -3.31, 40.89], [-5.29, -4.81, 40.13], [-2.35, -3.9, 40.13], [-6.22, -2.85, 39.18], [-11.03, -2.85, 39.17], [-7.16, -4.8, 38.23], [-10.09, -3.91, 38.23], [-7.69, -2.4, 37.46], [-9.56, -6.3, 37.46], [-8.63, -4.35, 36.51], [-8.63, -1.35, 36.51], [-9.55, -2.41, 35.52], [-7.71, -6.3, 35.51], [-10.12, -4.8, 34.78], [-7.15, -3.91, 34.68], [-11.07, -2.84, 33.87], [-6.16, -2.88, 33.79], [-12.02, -4.75, 32.94], [-5.2, -3.94, 32.88], [-7.58, -5.35, 31.83], [-9.58, -3.37, 32.11], [-8.65, -1.39, 31.41], [-8.71, -4.36, 31.01], [-9.68, -5.54, 30.19], [-8.19, -3.07, 29.91], [-10.26, -7.63, 50.84], [-7.0, -7.07, 50.83], [-11.04, -5.85, 49.7], [-6.22, -5.85, 49.97], [-12.05, -7.84, 48.98], [-5.21, -6.87, 48.99], [-12.47, -5.41, 48.06], [-9.59, -0.3, 48.06], [-13.44, -7.35, 47.21], [-3.82, -4.35, 47.14], [-4.75, -5.42, 46.22], [-7.71, -0.29, 46.22], [-5.3, -7.8, 45.46], [-11.96, -6.91, 45.46], [-6.22, -5.85, 44.51], [-11.03, -5.85, 44.51], [-7.16, -7.8, 43.56], [-10.09, -6.9, 43.57], [-12.5, -8.4, 42.79], [-4.76, -6.3, 42.79], [-3.82, -4.35, 41.84], [-13.44, -7.35, 41.85], [-4.75, -8.4, 40.9], [-12.51, -6.31, 40.89], [-10.1, -7.81, 40.13], [-7.16, -6.9, 40.13], [-11.03, -5.85, 39.18], [-6.22, -5.85, 39.17], [-11.97, -7.8, 38.23], [-5.28, -6.9, 38.23], [-12.5, -5.4, 37.46], [-9.56, -0.3, 37.46], [-13.44, -7.35, 36.51], [-3.82, -4.35, 36.51], [-4.75, -5.41, 35.52], [-7.71, -0.3, 35.53], [-5.27, -7.8, 34.72], [-11.98, -6.9, 34.8], [-6.2, -5.84, 33.84], [-11.08, -5.84, 33.87], [-7.18, -7.74, 32.92], [-10.14, -6.93, 32.94], [-12.6, -8.41, 32.29], [-4.87, -6.3, 31.85], [-3.74, -4.35, 31.22], [-13.36, -7.38, 31.17], [-14.07, -8.6, 30.14], [-12.26, -6.31, 30.46], [-10.26, -1.63, 50.84], [-7.0, -1.08, 50.83], [-6.23, -8.85, 49.7], [-11.03, -8.85, 49.97], [-2.43, -1.84, 48.98], [-5.21, -0.87, 48.99], [-7.67, -8.4, 48.06], [-4.78, -3.3, 48.06], [-3.82, -1.35, 47.21], [-8.63, -7.35, 47.14], [-9.56, -8.42, 46.22], [-2.9, -3.29, 46.22], [-5.3, -1.8, 45.46], [-2.34, -0.91, 45.46], [-11.03, -8.85, 44.51], [-6.22, -8.85, 44.51], [-7.16, -1.8, 43.56], [-10.09, -0.91, 43.57], [-2.88, -2.4, 42.79], [-4.76, -0.3, 42.79], [-8.63, -7.35, 41.84], [-3.82, -1.35, 41.85], [-4.75, -2.4, 40.9], [-2.89, -0.31, 40.89], [-10.1, -1.81, 40.13], [-7.16, -0.9, 40.13], [-6.22, -8.85, 39.18], [-11.03, -8.85, 39.17], [-2.35, -1.8, 38.23], [-5.28, -0.91, 38.23], [-7.69, -8.4, 37.46], [-4.76, -3.3, 37.46], [-3.82, -1.35, 36.51], [-8.63, -7.35, 36.51], [-9.55, -8.42, 35.55], [-2.9, -3.29, 35.54], [-5.26, -1.82, 34.75], [-2.38, -0.89, 34.76], [-11.02, -8.87, 33.91], [-6.25, -8.84, 33.85], [-7.06, -1.82, 32.81], [-0.56, -0.93, 32.88], [-2.79, -2.32, 31.81], [-4.81, -0.36, 31.95], [-8.68, -7.32, 31.41], [-3.84, -1.31, 30.9], [-4.73, -2.58, 30.11], [-7.84, -8.94, 30.1]], "relaxed_positions_A": [[-8.42, -1.7, 6.76], [-8.42, -5.35, 7.24], [-6.01, -3.45, 7.88], [-8.42, -8.05, 8.3], [-6.01, -0.53, 8.93], [-6.01, -6.1, 9.82], [-8.41, -2.88, 10.18], [-8.42, -8.32, 11.26], [-6.01, -0.94, 11.92], [-8.42, -5.44, 11.97], [-6.01, -3.82, 12.67], [-6.01, -7.39, 13.69], [-8.42, -1.61, 13.99], [-8.42, -5.18, 15.01], [-6.01, -3.56, 15.71], [-8.42, -8.06, 15.76], [-6.01, -0.68, 16.46], [-6.01, -6.11, 17.49], [-8.42, -2.89, 17.78], [-8.42, -8.32, 18.81], [-6.01, -0.94, 19.51], [-8.42, -5.44, 19.56], [-6.01, -3.82, 20.26], [-6.01, -7.39, 21.28], [-8.42, -1.61, 21.58], [-8.42, -5.18, 22.6], [-6.01, -3.56, 23.3], [-8.43, -8.06, 23.19], [-6.0, -0.67, 24.02], [-5.92, -5.9, 25.29], [-8.4, -2.89, 25.37], [-8.41, -8.37, 26.22], [-6.03, -0.76, 26.98], [-8.36, -5.54, 27.04], [-6.2, -3.34, 28.44], [-6.21, -7.99, 28.79], [-3.61, -1.7, 6.76], [-3.61, -5.35, 7.24], [-10.82, -3.45, 7.88], [-13.23, -8.05, 8.3], [-1.2, -0.53, 8.93], [-10.82, -6.1, 9.82], [-3.6, -2.88, 10.18], [-13.23, -8.32, 11.26], [-1.2, -0.94, 11.92], [-3.61, -5.44, 11.97], [-10.82, -3.82, 12.67], [-10.82, -7.39, 13.69], [-3.61, -1.61, 13.99], [-3.61, -5.18, 15.01], [-10.82, -3.56, 15.71], [-13.22, -8.06, 15.76], [-1.2, -0.68, 16.46], [-10.82, -6.11, 17.49], [-3.61, -2.89, 17.78], [-13.22, -8.32, 18.81], [-1.2, -0.94, 19.51], [-3.61, -5.44, 19.56], [-10.82, -3.82, 20.26], [-10.82, -7.39, 21.28], [-3.61, -1.61, 21.58], [-3.61, -5.18, 22.6], [-10.82, -3.56, 23.3], [-13.22, -8.04, 23.31], [-1.21, -0.66, 23.93], [-10.88, -6.03, 25.15], [-3.56, -2.89, 25.68], [-13.29, -8.39, 26.42], [-1.2, -1.12, 26.8], [-3.67, -5.37, 27.43], [-10.21, -3.58, 28.29], [-10.96, -6.88, 28.6], [-5.45, -4.64, 50.82], [-2.2, -4.09, 50.82], [-6.23, -2.86, 49.68], [-11.04, -2.86, 49.95], [-7.24, -4.85, 48.97], [-10.02, -3.88, 48.97], [-7.67, -2.42, 48.04], [-9.59, -6.31, 48.05], [-8.63, -4.37, 47.19], [-8.63, -1.37, 47.13], [-9.56, -2.43, 46.21], [-7.71, -6.3, 46.2], [-10.11, -4.81, 45.44], [-7.16, -3.92, 45.44], [-11.03, -2.87, 44.5], [-6.23, -2.87, 44.49], [-11.97, -4.81, 43.55], [-5.29, -3.92, 43.55], [-7.69, -5.42, 42.78], [-9.57, -3.31, 42.78], [-8.63, -1.37, 41.83], [-8.63, -4.36, 41.83], [-9.56, -5.41, 40.88], [-7.7, -3.32, 40.88], [-5.3, -4.82, 40.11], [-2.35, -3.91, 40.11], [-6.23, -2.87, 39.16], [-11.04, -2.87, 39.16], [-7.16, -4.81, 38.21], [-10.1, -3.92, 38.22], [-7.69, -2.42, 37.44], [-9.57, -6.31, 37.44], [-8.63, -4.37, 36.49], [-8.63, -1.37, 36.49], [-9.56, -2.41, 35.53], [-7.7, -6.32, 35.53], [-10.12, -4.79, 34.76], [-7.15, -3.93, 34.7], [-11.07, -2.85, 33.8], [-6.17, -2.89, 33.79], [-12.01, -4.77, 32.91], [-5.2, -3.94, 32.87], [-7.59, -5.38, 31.88], [-9.57, -3.36, 32.08], [-8.64, -1.39, 31.32], [-8.7, -4.38, 31.01], [-9.66, -5.53, 30.17], [-8.16, -3.14, 29.87], [-10.26, -7.64, 50.82], [-7.0, -7.09, 50.82], [-11.04, -5.86, 49.68], [-6.23, -5.86, 49.95], [-12.05, -7.85, 48.97], [-5.21, -6.88, 48.97], [-12.48, -5.42, 48.04], [-9.59, -0.31, 48.05], [-13.44, -7.36, 47.19], [-3.82, -4.36, 47.13], [-4.75, -5.43, 46.21], [-7.71, -0.3, 46.2], [-5.3, -7.81, 45.44], [-11.96, -6.92, 45.44], [-6.23, -5.86, 44.5], [-11.04, -5.87, 44.49], [-7.16, -7.81, 43.55], [-10.1, -6.92, 43.55], [-12.5, -8.41, 42.78], [-4.76, -6.31, 42.78], [-3.82, -4.37, 41.83], [-13.44, -7.36, 41.83], [-4.76, -8.41, 40.88], [-12.51, -6.32, 40.88], [-10.1, -7.82, 40.11], [-7.16, -6.91, 40.11], [-11.03, -5.86, 39.16], [-6.23, -5.87, 39.16], [-11.97, -7.81, 38.21], [-5.29, -6.92, 38.22], [-12.5, -5.42, 37.44], [-9.57, -0.32, 37.44], [-13.44, -7.36, 36.49], [-3.82, -4.36, 36.49], [-4.76, -5.41, 35.54], [-7.69, -0.32, 35.55], [-5.26, -7.8, 34.73], [-11.98, -6.91, 34.8], [-6.2, -5.86, 33.79], [-11.07, -5.85, 33.86], [-7.18, -7.76, 32.91], [-10.15, -6.95, 32.93], [-12.6, -8.44, 32.26], [-4.85, -6.3, 31.9], [-3.75, -4.38, 31.17], [-13.37, -7.39, 31.16], [-14.11, -8.57, 30.11], [-12.27, -6.35, 30.43], [-10.26, -1.64, 50.82], [-7.0, -1.09, 50.82], [-6.23, -8.86, 49.68], [-11.04, -8.86, 49.95], [-2.43, -1.85, 48.97], [-5.21, -0.88, 48.97], [-7.67, -8.42, 48.04], [-4.78, -3.31, 48.05], [-3.82, -1.37, 47.19], [-8.63, -7.36, 47.13], [-9.56, -8.43, 46.21], [-2.9, -3.3, 46.2], [-5.3, -1.81, 45.44], [-2.35, -0.92, 45.44], [-11.03, -8.86, 44.5], [-6.23, -8.86, 44.49], [-7.16, -1.82, 43.55], [-10.1, -0.92, 43.55], [-2.88, -2.42, 42.78], [-4.76, -0.32, 42.78], [-8.63, -7.36, 41.83], [-3.82, -1.37, 41.83], [-4.76, -2.41, 40.88], [-2.89, -0.32, 40.88], [-10.1, -1.82, 40.11], [-7.16, -0.91, 40.11], [-6.23, -8.86, 39.16], [-11.04, -8.86, 39.16], [-2.35, -1.82, 38.21], [-5.29, -0.92, 38.22], [-7.69, -8.41, 37.44], [-4.76, -3.31, 37.44], [-3.82, -1.37, 36.49], [-8.63, -7.36, 36.49], [-9.57, -8.42, 35.55], [-2.89, -3.31, 35.54], [-5.28, -1.83, 34.76], [-2.38, -0.92, 34.75], [-11.02, -8.89, 33.86], [-6.24, -8.86, 33.84], [-7.1, -1.84, 32.82], [-0.53, -0.94, 32.86], [-2.78, -2.36, 31.78], [-4.79, -0.4, 31.99], [-8.68, -7.36, 31.39], [-3.86, -1.35, 30.89], [-4.78, -2.62, 30.13], [-7.87, -8.99, 30.07]], "largest_force_eV_per_A": 0.07}, "notes_on_the_results": {"warnings": ["Ca₂Si's bare levels, and so the dipole, are those of its partly filled plane, and may be far from a real surface's. So may the line-up, where the crystals hardly bond.", "The slab of TbVO₄ carries a field, by which its levels are put 0.14 eV lower at the interface than in its middle. The values are less sure for that.", "In the slab of TbVO₄, the elements' potentials have shifted from the bulk's by amounts that differ by 0.32 eV, and their mean places its edges.", "In r²SCAN's narrower gaps the two crystals' bands overlap, so charge that passes between them may make the offsets too small."]}, "run_times": ["structure search with the learned potential PET-MAD and D3 (216 atoms): 521 s on 16 vCPUs (AMD EPYC).", "r²SCAN+rVV10 potentials and edges of a bulk crystal in our DFT code, 2 runs (12 atoms): 7 to 8 s each on 16 vCPUs (AMD EPYC).", "HSE06 band edges of a bulk crystal in our DFT code (12 atoms): 19 s on 16 vCPUs (Intel Xeon).", "HSE06 band edges of a bulk crystal in our DFT code (12 atoms): 52 s on 16 vCPUs (AMD EPYC).", "r²SCAN+rVV10 relaxation of a slab in our DFT code, 3 runs (72 to 216 atoms): 47 to 651 s each on 16 vCPUs (AMD EPYC, Intel Xeon).", "r²SCAN+rVV10 single point of a slab in our DFT code (216 atoms): 401 s on 60 vCPUs (Intel Xeon).", "r²SCAN+rVV10 single point of a slab in our DFT code, 2 runs (72 to 144 atoms): 110 to 235 s each on 16 vCPUs (AMD EPYC, Intel Xeon)."]}